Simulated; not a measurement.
{"property": "segregation of a dopant, solute or vacancy to a planar fault", "host": "TiN", "host_structure": "rock-salt", "fault": "top of the slip by 1/2[1 -1 0] on (1 1 0)", "guest": "O on a site of N", "series": ["Guests on sites of N at the top of the slip by 1/2[1 -1 0] on (1 1 0) in rock-salt TiN"], "definition": "A segregation energy is that of the cell with the guest at a site, less that with it at the reference, 11.4 Å from the fault's middle. A negative one means that the fault binds the guest. The crystal has slipped by 0.50 of the vector, where its energy is highest, so a negative one lowers the barrier to slip.", "method": "r²SCAN, with plane waves and PAW, in a fixed periodic cell of 120 sites, in which the faults lie 23 Å apart and the guest 7.3 Å from its images. The learned potential PET-MAD, which knows no charge, relaxed 15 starts, with the guest or its neighbours pushed off each site. r²SCAN relaxed every atom, from each ideal site, keeping each start's symmetry, with each atomic plane's centre held sideways. The plane waves faded out smoothly about a cutoff of 540 eV, with Gaussian smearing of 0.2 eV, and energies are taken to zero width. It was relaxed on 4×4×1 k-points, and its energy is on 10×10×2. The DFT code's search for lower electronic states ran on each final structure, on the coarser mesh, and included magnetic ones. PBEsol and RPBE repeated the main sites as single points on r²SCAN's structures, at 510 and 510 eV. The structures were scaled by 0.993 for PBEsol and 1.010 for RPBE, which brings the pure host to that functional's own volume. There is no spin–orbit coupling, and no vibration or temperature. Neighbours are listed out to 2.58 Å, or to 1.22 times the nearest one's distance if that is more.", "known_errors": "These segregation energies haven't been checked against measurements. Wider or longer cells, or denser k-meshes, moved the energies of ten substitutional solutes in nonmagnetic elemental metals by 0.005 eV (5%) on average, and at most by 0.02. Larger cells weren't tried in compounds. A search with three times the starts and no symmetry changed one of 13 cases drawn at random, none of them an interstitial, by over 0.01 eV. That was Ni in TiN, by 0.06, which can leave its site in several directions. A metal's expansion is an estimate, corrected by the finer mesh's stress and a guessed stiffness, and can differ by 0.05 Å from its relaxed structure's.", "segregation_energy_on_the_site_nearest_the_fault's_middle_eV": {"r2SCAN": -0.383, "PBEsol": -0.442, "RPBE": -0.373}, "agreement": "The methods agree on the sign. They span 0.069, or 17% of their mean size.", "sites": [{"height_ang": 0.98, "segregation_energy_eV": {"r2SCAN": -0.383, "PBEsol": -0.442, "RPBE": -0.373}, "r2SCAN": {"without_the_guest": {"neighbours_ang": "1 Ti at 1.997, 2 Ti at 2.065, 2 Ti at 2.116", "bader_charge_e": -1.76}, "neighbours_ang": "1 Ti at 2.047, 2 Ti at 2.120, 2 Ti at 2.208", "move_off_the_site_ang": 0.02, "bader_charge_e": -1.43, "segregation_on_the_coarser_mesh_eV": -0.375}}, {"height_ang": 2.4, "segregation_energy_eV": {"r2SCAN": 0.354, "PBEsol": 0.337, "RPBE": 0.359}, "r2SCAN": {"without_the_guest": {"neighbours_ang": "2 Ti at 2.047, 2 Ti at 2.116, 2 Ti at 2.126", "bader_charge_e": -1.85}, "neighbours_ang": "2 Ti at 2.107, 2 Ti at 2.179, 2 Ti at 2.223", "move_off_the_site_ang": 0.05, "bader_charge_e": -1.46, "segregation_on_the_coarser_mesh_eV": 0.363}}, {"height_ang": 3.92, "segregation_energy_eV": {"r2SCAN": -0.026}, "r2SCAN": {"without_the_guest": {"neighbours_ang": "4 Ti at 2.117, 2 Ti at 2.128", "bader_charge_e": -1.83}, "neighbours_ang": "2 Ti at 2.198, 2 Ti at 2.210, 2 Ti at 2.220", "move_off_the_site_ang": 0.0, "bader_charge_e": -1.46, "segregation_on_the_coarser_mesh_eV": -0.016}}, {"height_ang": 9.9, "segregation_energy_eV": {"r2SCAN": -0.012}, "r2SCAN": {"without_the_guest": {"neighbours_ang": "4 Ti at 2.116, 2 Ti at 2.121", "bader_charge_e": -1.83}, "neighbours_ang": "2 Ti at 2.198, 2 Ti at 2.211, 2 Ti at 2.221", "move_off_the_site_ang": 0.0, "bader_charge_e": -1.46, "segregation_on_the_coarser_mesh_eV": -0.006}}, {"height_ang": 11.39, "role": "the reference", "stands_at_eV": 0.0, "r2SCAN": {"without_the_guest": {"neighbours_ang": "6 Ti at 2.117", "bader_charge_e": -1.83}, "neighbours_ang": "4 Ti at 2.202, 2 Ti at 2.225", "move_off_the_site_ang": 0.0, "bader_charge_e": -1.45}}], "relaxation_volume_at_the_reference_from_the_cell's_pressure_r2SCAN_ang3": 0.9, "clean_fault_r2SCAN": {"energy_mJ_per_m2": 1446, "expansion_along_the_normal_ang": 0.37, "volume_for_each_site_ang3": 9.63}, "perfect_crystal_r2SCAN": {"space_group": "Fm-3m (225)", "unstrained_cell_to_which_the_indices_refer": {"a_ang": 4.232, "b_ang": 4.232, "c_ang": 4.232, "alpha": 90.0, "beta": 90.0, "gamma": 90.0}, "bulk_modulus_at_fixed_shape_and_sites_GPa": 296}, "structures_r2SCAN": {"about": "The atoms are those nearest the guest, in Å from it, with z along the fault's normal.", "cell_ang": [[5.985, -4.232, 0.0], [5.985, 4.232, 0.0], [0.0, -2.116, 22.804]], "at_a_height_of_0.98_ang": ["O 0.000 0.000 0.000", "Ti 0.000 0.001 -2.047", "Ti -1.539 0.000 1.457", "Ti 1.539 0.000 1.457", "Ti 0.000 -2.208 -0.008", "Ti 0.000 2.209 -0.008", "N 0.000 -2.104 -1.992", "N 0.000 2.104 -1.992", "N 0.000 0.000 2.906", "N -1.492 -2.113 1.385", "N 1.492 -2.113 1.385", "N -1.492 2.113 1.385", "N 1.492 2.113 1.385", "N 2.956 0.000 -0.029", "N -2.956 0.000 -0.029", "Ti 0.000 -2.111 2.897", "Ti 0.000 2.111 2.896", "Ti 2.992 0.000 -2.022", "Ti -2.992 0.000 -2.022", "Ti -2.993 2.116 -0.012", "Ti 2.993 2.116 -0.012", "N -1.488 0.000 -3.419", "N 1.488 0.000 -3.419"], "at_the_reference": ["O 0.000 0.000 0.000", "Ti 1.557 0.000 1.556", "Ti 1.557 0.000 -1.556", "Ti -1.557 0.000 1.556", "Ti -1.557 0.000 -1.556", "Ti 0.000 2.225 0.000", "Ti 0.000 -2.225 0.000", "N -1.489 2.106 1.490", "N -1.489 -2.106 -1.490", "N 1.489 2.106 1.490", "N 1.489 -2.106 -1.490", "N 1.489 -2.106 1.490", "N 0.000 0.000 2.979", "N 0.000 0.000 -2.979", "N 1.489 2.106 -1.490", "N -1.489 -2.106 1.490", "N -1.489 2.106 -1.490", "N 2.980 0.000 0.000", "N -2.980 0.000 0.000", "Ti 0.000 -2.100 2.999", "Ti 0.000 2.100 -2.999", "Ti 0.000 2.100 2.999", "Ti 0.000 -2.100 -2.999", "Ti -2.993 -2.116 0.000", "Ti 2.993 -2.116 0.000"]}, "run_times": ["r²SCAN relaxation of the perfect crystal, in the DFT code (2 atoms): 21 s on 8 vCPUs (AMD EPYC).", "r²SCAN single points of the perfect crystal, in the DFT code (30 atoms): 442 s on 8 vCPUs (AMD EPYC).", "r²SCAN relaxations and single points along a slip, in the DFT code, 6 runs (30 atoms): 153 to 212 s each on 16 vCPUs (AMD EPYC).", "a search of a guest's sites and forms on the learned potential PET-MAD (120 atoms): 51 s on 16 vCPUs (AMD EPYC).", "r²SCAN runs of the wide cell without a guest, in the DFT code, 2 runs (120 atoms): 285 to 891 s each on 16 vCPUs (AMD EPYC, Intel Xeon).", "r²SCAN relaxation and single point of a guest at one site, in the DFT code, 5 runs (120 atoms): 717 to 2,197 s each on 16 vCPUs (AMD EPYC, Intel Xeon).", "PBEsol search for the perfect crystal's volume, in the DFT code (2 atoms): 8 s on 8 vCPUs (AMD EPYC).", "PBEsol single points on r²SCAN's structures, in the DFT code, 3 runs (120 atoms): 544 to 857 s each on 16 vCPUs (AMD EPYC 9755).", "RPBE search for the perfect crystal's volume, in the DFT code (2 atoms): 6 s on 8 vCPUs (AMD EPYC).", "RPBE single points on r²SCAN's structures, in the DFT code, 3 runs (120 atoms): 400 to 700 s each on 16 vCPUs (AMD EPYC 9755)."]}